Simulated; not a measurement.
{"formula": "Fr2N2Br", "space_group": "C2/m", "property": "relaxed structure and formation energy", "method": {"name": "r²SCAN+rVV10", "program": "dft", "known_error": "On compounds with a large volume per atom in our tests, it missed measured formation enthalpies by 0.06 eV per atom and volumes by 1.7% on average."}, "notes": ["DFT took every step of the relaxation. No distortion of lower symmetry was looked for, except any that an order of spins or orbitals brings, so the crystal may be unstable against one.", "The values with spin–orbit coupling rest on a further run, with no atom moved and the spins started along c. All the others leave it out.", "Nearly all the compounds of Fr from which the hull is built are copies of like elements' compounds, so a missing competing phase is likelier than usual.", "Francium has no stable isotope, so this crystal is radioactive.", "Its gap is called direct or indirect in the zone of the magnetic cell, which is twice as large as the crystal's primitive cell and folds its bands.", "r²SCAN+rVV10 can choose the wrong magnetic order, or give one to a crystal that really has none."], "caution": "Some of these results are doubtful; see the notes after them.", "values": {"formation_energy_eV_per_atom": -0.916, "energy_above_hull_meV_per_atom": 14, "band_gap_eV": 0.25, "gap_is_direct": false, "least_direct_gap_eV": 0.4, "density_g_per_cm3": 6.0, "volume_Å3_per_atom": 30.65, "magnetic_order": "antiferromagnetic", "kind_of_order_is_decided_in_this_method": true, "net_moment_μB_per_formula_unit": 0.0, "formation_energy_with_spin_orbit_eV_per_atom": -0.916, "band_gap_with_spin_orbit_eV": 0.26, "dimensions_of_bonding": 3, "is_polar": false, "nearest_neighbours_Å": {"N–N": 1.17, "Fr–N": 3.17, "Fr–Br": 3.66}, "neighbours": {"Fr": "6 N at 3.17 to 3.68 Å and 4 Br (2 at 3.66, 1 at 3.84 and 1 at 3.85 Å) [1 more N at 4.08 Å]", "N": "1 N at 1.17 Å and 4 Fr (1 at 3.17, 1 at 3.34 and 2 at 3.46 Å)", "Br": "8 Fr (4 at 3.66, 2 at 3.84 and 2 at 3.85 Å)"}, "shortest_distances_of_other_pairs_Å": {"Fr–Fr": 3.87}, "lowest_mixture_of_other_formulas": [{"formula": "FrN2", "space_group": "C2/m", "share_of_atoms": 0.6, "formation_energy_eV_per_atom": -0.222, "structure_is_by_analogy": true}, {"formula": "FrBr", "space_group": "Pm-3m", "share_of_atoms": 0.4, "formation_energy_eV_per_atom": -1.992, "structure_is_by_analogy": true}], "energy_above_that_mixture_meV_per_atom": 14}, "structure": {"cell": {"a": 6.332, "b": 5.886, "c": 10.342, "beta": 127.33}, "sites": [["Fr", "4i", 0.2381, 0, 0.7351], ["N", "4i", 0.39, 0, 0.4771], ["Br", "2a", 0, 0, 0]], "relaxed_in": "r²SCAN+rVV10", "before_relaxation": {"source": "a guess, made by putting other elements into another crystal's structure, with its cell estimated from like compounds, by learned potentials and a fit to DFT's volumes", "space_group": "C2/m", "cell": {"a": 8.726, "b": 5.035, "c": 9.162, "beta": 112.34}, "sites": [["Fr", "4i", 0.2298, 0, 0.7369], ["N", "4i", 0.4586, 0, 0.5382], ["Br", "2a", 0, 0, 0]]}}, "notes_on_the_results": {"notes": ["The hull is built from a list of measured and predicted phases of these elements, in the same method. Most of those were relaxed by a learned potential and then loosely by DFT, which in a few left the potential's cell as it was. Unlike the crystal, the competing phases and elements weren't searched for opposed orders of spins that no one atom holds, which could lower some of them.", "The crystal's relaxation moved far from the starting structure.", "The formation energy is relative to bcc Fr (a calculated form, as the solid has never been made), N₂ molecules and solid Br₂.", "Another structure of this formula, one built by analogy with a form of Cs₂N₂Br, in space group C2/m too but with its atoms arranged differently, lies 21 meV per atom above the crystal.", "Each spin is spread over several atoms or lies between them. The spin density's absolute value adds up to 0.76 μB per formula unit, and the moments within atomic spheres, without their signs, to 0.23. The state that counts as parallel spins has a net moment of 0.99 μB per formula unit.", "In r²SCAN+rVV10, a gap as narrow as this crystal's is often half the real one, or less."]}, "run_times": {"relaxation_and_ground_state": ["The learned potential PET-MAD, first guess at the structure, which DFT may not use (5 atoms): 16 s on 4 vCPUs (AMD EPYC).", "r²SCAN+rVV10 single point, 34 runs: from 8 s (5 atoms, 192 k-points, light settings) to 5.5 min (10 atoms, 288 k-points, spin-polarised) on 4 vCPUs (Intel Xeon), summing to 43 min.", "r²SCAN+rVV10 single point, 18 runs: from 10 s (5 atoms, 600 k-points) to 3.9 min (10 atoms, 800 k-points, spin-polarised) on 16 vCPUs, summing to 12 min.", "r²SCAN+rVV10 relaxation, 9 runs: from 41 s (5 atoms, 300 k-points, 9 steps) to 5.0 min (5 atoms, 256 k-points, spin-polarised, 17 steps) on 16 vCPUs (Intel Xeon), summing to 23 min.", "r²SCAN+rVV10 relaxation (10 atoms, 144 k-points, spin-polarised, 6 steps): 6.4 min on 4 vCPUs (Intel Xeon).", "r²SCAN+rVV10 single point with band energies, 4 runs (10 atoms, spin-polarised): from 2.9 min (288 k-points, bands at 138 k-points) to 5.7 min (288 k-points, bands at 59 k-points) on 4 vCPUs (Intel Xeon), summing to 16 min.", "r²SCAN+rVV10+SOC single point with band energies (10 atoms, 36 k-points, bands at 13 k-points): 10 min on 4 vCPUs (Intel Xeon).", "Together these used 15 vCPU-hours."]}}